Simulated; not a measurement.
{"formula": "BaGe2O2N2", "space_group": "Pbcn", "property": "elastic stiffness", "method": {"name": "r²SCAN, from the stresses under small strains with the atoms relaxed, at 0 K", "program": "dft", "known_error": "In our tests of r²SCAN on semiconductors and insulators without moments, the bulk modulus was typically 6% from the measured one (167 crystals), and the shear modulus 4%, mostly too high (57)."}, "notes": ["The remaining notes are on the crystal's structure and ground state.", "The gap in r²SCAN is typically 20 to 30% too narrow, by our tests."], "caution": "Some of these results are doubtful; see the notes after them.", "values": {"bulk_modulus_GPa": null, "shear_modulus_GPa": null, "young_modulus_GPa": null, "poisson_ratio": null, "elastically_stable": null, "elastic_constants_GPa": null, "density_g_per_cm3": 5.54}, "structure": {"cell": {"a": 14.937, "b": 5.467, "c": 5.028}, "sites": [["Ba", "4c", 0, 0.2385, 0.25], ["Ge", "8d", 0.1966, 0.3307, 0.691], ["O", "8d", 0.0873, 0.2419, 0.7561], ["N", "8d", 0.2115, 0.3572, 0.3266]], "relaxed_in": "r²SCAN", "starting_structure": "a guess, made by putting other elements into another crystal's structure, and relaxing or resizing it with learned potentials"}, "ground_state": {"method": "r²SCAN", "program": "dft", "energy_above_hull_meV_per_atom": 1, "magnetic_order": "none"}, "notes_on_the_results": {"notes": ["A strain of about 1% moves atoms by up to 0.31 Å, too far for the stresses to be taken as linear in it, so there are no reliable elastic constants. The crystal is very soft along that motion, or unstable. Atoms of the site O move furthest, one of them roughly along b, under the strain ε₁ = +1%, ε₄ = +1.5% (x along a and y in the plane of a and b).", "A linear fit to the stresses all the same gives, in GPa, C₁₁ = 168, C₁₂ = 31.1, C₁₃ = 46.7, C₂₂ = 132, C₂₃ = 44.7, C₃₃ = 217, C₄₄ = 71.9, C₅₅ = 43.5, C₆₆ = −8.9 (atoms relaxed under strains of about 1%, x along a and y in the plane of a and b). By those the crystal would be mechanically unstable, but such a fit can't show that it is. These numbers may be far off, and don't count as results."]}, "run_times": {"this_property": ["r²SCAN relaxation in a fixed cell for the elastic constants, 6 runs (28 atoms, 50 k-points): from 37 s (4 steps) to 92 s (7 steps) on 16 vCPUs (Intel Xeon), summing to 5.8 min."]}}